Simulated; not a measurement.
{"formula": "Ba2TmO3Cl", "space_group": "P4/nmm", "property": "band gap", "method": {"name": "HSE06, without phonons or spin–orbit coupling", "program": "our DFT code", "known_error": "In our tests on crystals other than halides to which it gave 4 to 6 eV, HSE06 missed 14 measured band gaps by 0.4 eV on average, nearly always too narrow, and 28 edges of absorption by as much, either way."}, "notes": ["Real 4f levels can lie within the gap, and absorb light below it.", "The remaining notes are on the crystal's structure and ground state.", "Tm is calculated as trivalent, with its 4f electrons held in the core, so their moment and levels are left out. Its PAW file is pslibrary's, regenerated with an added f projector that was set by agreement with VASP.", "Tm's empty 4f level may really lie below the conduction band, and narrow the gap."], "structure": {"origin_choice": 2, "cell": {"a": 4.341, "c": 14.831}, "sites": [["Ba", "2c", 0.25, 0.25, 0.095], ["Ba", "2c", 0.25, 0.25, 0.3519], ["Tm", "2c", 0.25, 0.25, 0.7829], ["O", "2c", 0.25, 0.25, 0.9244], ["O", "4f", 0.75, 0.25, 0.2393], ["Cl", "2c", 0.25, 0.25, 0.5766]], "relaxed_in": "r²SCAN", "starting_structure": "a guess, made by putting other elements into another crystal's structure, and relaxing or resizing it with learned potentials"}, "values": {"band_gap_eV": 4.95, "gap_type": "indirect", "valence_top_at": "M", "conduction_bottom_at": "Γ", "least_direct_gap_eV": 4.98, "least_direct_gap_at": "Γ"}, "ground_state": {"method": "r²SCAN", "program": "our DFT code", "energy_above_hull_meV_per_atom": 0, "band_gap_eV": 3.94, "magnetic_order_without_4f_moments": "none"}, "run_times": {"this_property": ["Our DFT code, HSE06 single point with band energies (14 atoms, 18 k-points, bands at 5 k-points): 49 s on 16 vCPUs (AMD EPYC)."]}}